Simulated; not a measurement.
{"formula": "Ba4RuIr2O10", "space_group": "Cmc2_1", "property": "surface energy and band edges", "of": {"face": "(0 0 1)", "terminations": ["half a plane of O, with IrO2 at 1.34 Å beneath it as cut", "half a plane of O, with RuO2 at 1.27 Å beneath it as cut"]}, "method": {"name": "r²SCAN on a slab, with HSE06 for the band edges that are marked so", "program": "dft"}, "notes": ["The cut leaves half of one plane on each side, and a face that ends in a whole plane can have very different values.", "The cut breaks 20.8 Ba–O (2.76 to 3.13 Å), 2.6 Ir–O (2.00 Å) and 2.6 Ru–O (1.94 Å) bonds per nm², for the two new faces together.", "The slab's two sides differ, so its energy and stress are their means, and any pair of numbers is in the order of the terminations.", "The slab is bare and stoichiometric. A learned potential (PET-OMat) chose its cut and starting positions, from which r²SCAN relaxed it, with its middle held.", "The values leave out spin–orbit coupling.", "The remaining notes are on the crystal's structure and ground state.", "The ground state's band edges weren't searched for again with spin–orbit coupling, so its gap with that may be too wide. The ground state's two gaps alone don't show whether spin–orbit coupling has inverted the bands.", "With spin–orbit coupling a gap in r²SCAN is usually too narrow, unless the bands are inverted, so it needn't be nearer the real one than the gap without.", "The magnetic orders were compared without spin–orbit coupling, which is strong on Ru, and can change which is lowest.", "r²SCAN can choose the wrong magnetic order, or give one to a crystal that really has none."], "caution": "Some of these results are doubtful; see the notes after them.", "values": {"mean_surface_energy_J_per_m2": null, "ionisation_energy_eV": null, "electron_affinity_eV": null}, "structure": {"cell": {"a": 5.793, "b": 13.279, "c": 13.17}, "sites": [["Ba", "4a", 0, 0.0104, 0], ["Ba", "4a", 0, 0.2121, 0.2458], ["Ba", "4a", 0, 0.2849, 0.524], ["Ba", "4a", 0, 0.4918, 0.771], ["Ru", "4a", 0, 0.3749, 0.0347], ["Ir", "4a", 0, 0.1274, 0.736], ["Ir", "4a", 0, 0.2505, 0.8848], ["O", "4a", 0, 0.021, 0.229], ["O", "4a", 0, 0.2145, 0.0353], ["O", "4a", 0, 0.2879, 0.7337], ["O", "4a", 0, 0.4823, 0.5336], ["O", "8b", 0.2321, 0.1388, 0.8517], ["O", "8b", 0.2295, 0.3616, 0.9196], ["O", "8b", 0.2485, 0.1318, 0.6312]], "relaxed_in": "r²SCAN", "starting_structure": "a guess, made by putting other elements into another crystal's structure, and relaxing or resizing it with learned potentials", "slab": {"atoms": 68, "thickness_A": 26.3, "surface_cell": {"a": 5.79, "b": 7.24, "gamma": 66.4}}}, "ground_state": {"method": "r²SCAN", "program": "dft", "energy_above_hull_meV_per_atom": 0, "magnetic_order": "ferromagnetic", "kind_of_order_is_decided_in_this_method": false}, "notes_on_the_results": {"notes": ["Those differ slightly, which adds to the error of any difference between the runs, and can by itself fail a check.", "The slab, or the cell that it's set against, may not have kept the crystal's state of spins and orbitals, since the slab has under a quarter of that cell's gap. So its figures are unreliable, and none is given as a value.", "The remaining notes are on the crystal's structure and ground state.", "The magnetic order is undecided, since the lowest states are too close to rank with confidence.", "Without a U, the gap in r²SCAN of a compound with moments on an open d shell can be several times too narrow."], "on_the_method": {"known_error": "None applies, since it gives no value."}}, "run_times": {"this_property": ["The learned potential PET-OMat, first guess at the structure, which DFT may not use (34 atoms): 15 s on 4 vCPUs (Intel Xeon).", "The learned potential PET-OMat, screening and relaxations of candidate slabs, 5 runs: from 11 s (at most 96 atoms) to 12 min (at most 200 atoms, 10 faces) on 16 vCPUs, summing to 23 min.", "r²SCAN relaxation in a fixed cell, 12 runs (spin-polarised, cell with vacuum): from 94 s (34 atoms, 35 k-points, 6 steps) to 65 min (102 atoms, 15 k-points, 8 steps) on 16 vCPUs, summing to 3.0 h.", "r²SCAN relaxation in a fixed cell, 2 runs (170 atoms, 15 k-points, spin-polarised, cell with vacuum, 7 steps): 17 to 23 min each on 32 vCPUs (Intel Xeon).", "r²SCAN single point, 25 runs (spin-polarised): from 58 s (34 atoms, 60 k-points) to 32 min (68 atoms, 80 k-points, cell with vacuum) on 16 vCPUs, summing to 3.8 h.", "r²SCAN single point, 4 runs (170 atoms, 32 k-points, spin-polarised, cell with vacuum): 25 to 44 min each on 32 vCPUs (Intel Xeon), summing to 2.3 h.", "r²SCAN single point with band energies, 3 runs (spin-polarised): from 47 s (34 atoms, 24 k-points, bands at 1 k-point) to 12 min (102 atoms, 15 k-points, bands at 18 k-points, cell with vacuum) on 16 vCPUs (Intel Xeon), summing to 14 min.", "r²SCAN single point with band energies (170 atoms, 32 k-points, bands at 17 k-points, spin-polarised, cell with vacuum): 33 min on 32 vCPUs (Intel Xeon).", "HSE06 single point with band energies (34 atoms, 24 k-points, bands at 4 k-points, spin-polarised): 3.8 min on 32 vCPUs (Intel Xeon).", "HSE06 single point, 3 runs (spin-polarised, cell with vacuum): from 6.6 min (68 atoms, 6 k-points) to 11 min (34 atoms, 12 k-points) on 16 vCPUs, summing to 25 min.", "HSE06 single point, 2 runs (102 atoms, 6 k-points, spin-polarised, cell with vacuum): 24 to 28 min each on 32 vCPUs (Intel Xeon).", "r²SCAN single point (170 atoms, 8 k-points, spin-polarised, cell with vacuum): 63 min on 32 vCPUs (Intel Xeon).", "Together these used 300 vCPU-hours.", "These runs were for 5 cuts of its faces together."]}}